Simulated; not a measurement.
{"formula": "FrYZnSe3", "space_group": "Cmcm", "property": "Bader charges", "method": {"name": "r²SCAN+rVV10, with Bader's analysis of the density", "program": "our DFT code", "known_error": "In our tests on over 100 crystals, our DFT code's and VASP's mean charges of an element differed by 0.01 e in the median, and by about 0.3 e at most, in perchlorates, where our DFT code's match a calculation with all the electrons."}, "notes": ["A Bader charge is not an oxidation state: in a salt it's usually smaller, and in an alloy it also counts how the atoms share the space.", "Our own script averages the atoms' charges, and gives any maximum of the density on a bond between two like atoms of a non-metal or metalloid to those atoms.", "The values leave out spin–orbit coupling.", "The remaining notes are on the crystal's structure and ground state.", "Nearly all the compounds of Fr from which the hull is built are copies of like elements' compounds, so a missing competing phase is likelier than usual.", "The gap in r²SCAN+rVV10 is typically 20 to 30% too narrow, by our tests.", "With spin–orbit coupling a gap in r²SCAN+rVV10 is usually too narrow, so it needn't be nearer the real one than the gap without."], "values": {"mean_charges_e": {"Fr": 0.82, "Y": 1.97, "Zn": 0.73, "Se": -1.17}, "mean_basin_volumes_Å3": {"Fr": 41.7, "Y": 14.9, "Zn": 14.3, "Se": 37.1}}, "structure": {"cell": {"a": 4.136, "b": 16.122, "c": 10.926}, "sites": [["Fr", "4c", 0, 0.2593, 0.25], ["Y", "4a", 0, 0, 0], ["Zn", "4c", 0, 0.5407, 0.25], ["Se", "4c", 0, 0.948, 0.25], ["Se", "8f", 0, 0.3833, 0.5582]], "relaxed_in": "r²SCAN+rVV10", "starting_structure": "a guess, made by putting other elements into another crystal's structure, with its cell estimated from like compounds, by learned potentials and a fit to DFT's volumes"}, "ground_state": {"method": "r²SCAN+rVV10", "program": "our DFT code", "energy_above_hull_meV_per_atom": 0, "magnetic_order": "none"}, "run_times": {"this_property": ["Our DFT code, r²SCAN+rVV10 single point with Bader charges (12 atoms, 120 k-points): 92 s on 4 vCPUs (Intel Xeon)."]}}